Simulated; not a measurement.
{"series": "Thermal ALD on Rh(100) from RhCp(CO)2", "what_changes": "the co-reactant", "about": "These values are gathered from the members' own records, and the series may have further members that aren't given here. A pair of members is compared in the methods that have both. The methods disagree on it if two put it in opposite orders, each by more than any stated margin, and it's otherwise too close to tell if one is within that margin. Signs are counted likewise. A percentage is null where the mean size is within the margin. Agreement between methods doesn't show that they're right.", "quantities": [{"quantity": "the lowest temperature at which the film grows, limited or not, in K", "methods_and_checks": ["Our own mean-field simulations of thermal ALD on one face of the film, every 25 °C from 50 to 650 °C, with rate constants from plane-wave DFT: rev-vdW-DF2's structures and vibrations, and each functional's single points. Doses are 10 Pa of the precursor for 2 s and 100 Pa of each co-reactant for 10 s. optB88-vdW is close kin to rev-vdW-DF2, and RPBE has no dispersion, which can give a molecule a false barrier to landing. The model has only the film's own surface and buries free carbon only where a quantity says so, so it can miss the decomposition that ends a real window. It assumes that by-products never return, so that an uphill cycle can run, that a dose of Si or B limits itself, and that just one layer of a compound film can react in a cycle, and mixes freely. It also assumes that H and a co-reactant's own species don't crowd the precursor's, though in DFT's layers they do. Many windows rest on that, so a note gives rev-vdW-DF2's value with shared crowding where it differs. Each cycle has its own list of steps, whose choice can change a carbon-bearing precursor's growth hundreds of times, and decide whether there is any. A full layer can jam, since a step's products need their whole size in it, which can give a false lack of growth. Growth can be very sensitive to those sizes: making one residue 7% smaller cut one cycle's a hundredfold, and giving fragments that differ only in H their own sizes, in place of one, moved some onsets by over 200 K, in several functionals alike. Growth counts as the film's where it's near its composition, the precursor doesn't go on depositing with its residues, and no one foreign solid stays favoured, with over one atom a nm² of its foreign elements on the face, through all the doses (in unlimited growth, the precursor's) of the last cycle, or of most of the last ones where they swing. One usually is after some dose, so a real film may be impure. Growth doesn't count as self-limited where a longer dose of the precursor, or of a co-reactant with Al or Zn, was found to raise the deposit steeply, to several layers. All four functionals put every checked deposition from a halide, a carbonyl or RuO4 too far uphill, by about half of its enthalpy's mean size, so a lack of growth, or etching, may be false even where they agree. This model missed our pass mark against published processes (70% of each outcome right, and temperatures within 50 K, better than guessing their median and 75% in order). So did an earlier version, whose cases guided its changes. It ran at its own doses, on flat faces, and is fitted to no case, but wasn't built blind to any. Growth counted, self-limited or not, at any temperature that the paper tried, unless one foreign solid stayed favoured. The figures are rev-vdW-DF2's. Its new cases are too few for a pass. Of 6 processes that grew the metal, it grew it in 3, but all of those are just old cases with one more dose. In 6 that grew an oxide or a nitride, it grew no metal, but nothing else either. For 7 precursors, its temperatures of decomposition were a mean 219 K from the published ones (42% of the absolute temperature; +162 K with its sign), or 120 K (23%; +40 K) if their carbon can become graphite, against 85 K for guessing their median. Many of the published ones are only upper bounds, and one is disputed. On the old cases, which are no test of the changes, it grew the metal in 19 of the 24 that did (RPBE in 4, and rev-vdW-DF2 in 2 if every adsorbate crowds every other), and wrongly in 3 of the 11 that didn't. It was off by 78 K (16%; +58 K) in 18 lowest reported temperatures of growth, against 47 K for guessing, and by 267 K (50%; +255 K) in 8 of decomposition, or 126 K (24%; +37 K) with graphite, against 86 K. Temperatures outside 50 to 650 °C count as those ends, and without graphite 9 of the 15 precursors didn't decompose below 650 °C. Most of the processes that grew the metal burn the ligands of Ru, Rh or Ir, and none confirms the model's growth from a chloride, or of a silicide or an aluminide. The model also missed our pass mark on published processes for Co, Cu, Ni, Pt, W and four nitrides, with no silicide or aluminide among them. They were listed beforehand, but the model was then changed after runs on closely related cycles, and a few weren't calculated. In rev-vdW-DF2 it grew the metal in 13 of 15 that did (7 if every adsorbate crowds every other, and 4 in RPBE), though two of those were only a Cu precursor's own decomposition. The count stayed at 13 until more of nitrogen's steps were added, which made it 14, but that came after these results had been seen, so the gain is no test. It grew the metal in just 2 of 12 more that had been set aside as poorer tests. It grew a conducting nitride in 2 of 10 that did, and only from 450 °C. Of 28 that gave an oxide, another nitride or nothing, it wrongly grew the conductor in 11 (4 with that crowding), and nothing in 14. With O₂ or O₃ as the only co-reactant, all 12 processes of Co, Cu, Ni and W really gave oxides, but it gave the metal in 7. It was off by a mean 122 K (23% of the absolute temperature; +89 K with its sign) in 11 lowest reported temperatures of growth, most of all on the nitrides, against 79 K for guessing their median. In 11 temperatures of decomposition, many only bounds and none on Cu or Ni, it was off by 264 K (51%; +264 K), or 135 K (26%; +84 K) with graphite, against 66 K. Those figures count as 650 °C the 2 that didn't grow below that, and the 7 that didn't decompose (1 with graphite)."], "members": [{"member": "CH3OH", "note": "None up to 923 K in rev-vdW-DF2, r²SCAN+rVV10, optB88-vdW and RPBE. As the precursor lands, a ligand already lets go of much of its hold on the metal, so its binding includes that, and its first barriers aren't those of the whole molecule. Whether a search finds such a form is partly chance, and can make similar precursors' binding differ by over 2 eV. The precursor's carbon has no sink in the model's main runs, so any that stays shuts the face, and limits the growth by assumption. A lack of deposition by the precursor alone, or a window's upper end, is therefore no sign that it's stable. In the other limit, if its carbon can also become graphite with no barrier, which may be too easy, the precursor alone first goes on depositing at 250 °C in rev-vdW-DF2. Only bare C atoms and chains become graphite, so any other fragments can jam the face, and delay that by over 100 K. Near or below the simulated amounts of C*, DFT's layers rebuild the face or react, so their saturation is unsure, and a real face may go on reacting."}, {"member": "H2", "note": "Perhaps lower in RPBE. With shared crowding, 873 K. At 350 °C rev-vdW-DF2 favours solid C after RhCp(CO)2, by 1.06 eV an atom. The model keeps such atoms on top, for another dose to remove, so a real film may be less pure, or that solid. As the precursor lands, a ligand already lets go of much of its hold on the metal, so its binding includes that, and its first barriers aren't those of the whole molecule. Whether a search finds such a form is partly chance, and can make similar precursors' binding differ by over 2 eV. The precursor's carbon has no sink in the model's main runs, so any that stays shuts the face, and limits the growth by assumption. A lack of deposition by the precursor alone, or a window's upper end, is therefore no sign that it's stable. In the other limit, if its carbon can also become graphite with no barrier, which may be too easy, the precursor alone first goes on depositing at 250 °C in rev-vdW-DF2. Only bare C atoms and chains become graphite, so any other fragments can jam the face, and delay that by over 100 K. ", "rev-vdW-DF2": 373.0, "r²SCAN+rVV10": 398.0, "optB88-vdW": 348.0, "RPBE": 323.0}, {"member": "H2O", "note": "Perhaps lower in r²SCAN+rVV10. With shared crowding, none. The cycles already deposit from 523 K in RPBE (solid C), and only the favouring of that solid keeps this from counting. How much of it would form wasn't calculated. At 325 °C rev-vdW-DF2 favours solid C after RhCp(CO)2, by 0.81 eV an atom. The model keeps such atoms on top, for another dose to remove, so a real film may be less pure, or that solid. As the precursor lands, a ligand already lets go of much of its hold on the metal, so its binding includes that, and its first barriers aren't those of the whole molecule. Whether a search finds such a form is partly chance, and can make similar precursors' binding differ by over 2 eV. The precursor's carbon has no sink in the model's main runs, so any that stays shuts the face, and limits the growth by assumption. A lack of deposition by the precursor alone, or a window's upper end, is therefore no sign that it's stable. In the other limit, if its carbon can also become graphite with no barrier, which may be too easy, the precursor alone first goes on depositing at 250 °C in rev-vdW-DF2. Only bare C atoms and chains become graphite, so any other fragments can jam the face, and delay that by over 100 K. Near or below the simulated amounts of O*, DFT's layers rebuild the face or react, so their saturation is unsure, and a real face may go on reacting.", "rev-vdW-DF2": 498.0, "r²SCAN+rVV10": 323.0, "optB88-vdW": 498.0, "RPBE": 573.0}, {"member": "HCOOH", "note": "None up to 923 K in RPBE. With shared crowding, none. The cycles already deposit from 723 K in rev-vdW-DF2 (solid C), 398 K in r²SCAN+rVV10 (solid C) and 598 K in optB88-vdW (solid C), and only the favouring of that solid keeps this from counting. How much of it would form wasn't calculated. As the precursor lands, a ligand already lets go of much of its hold on the metal, so its binding includes that, and its first barriers aren't those of the whole molecule. Whether a search finds such a form is partly chance, and can make similar precursors' binding differ by over 2 eV. The precursor's carbon has no sink in the model's main runs, so any that stays shuts the face, and limits the growth by assumption. A lack of deposition by the precursor alone, or a window's upper end, is therefore no sign that it's stable. In the other limit, if its carbon can also become graphite with no barrier, which may be too easy, the precursor alone first goes on depositing at 250 °C in rev-vdW-DF2. Only bare C atoms and chains become graphite, so any other fragments can jam the face, and delay that by over 100 K. At 400 and 550 °C in rev-vdW-DF2; 500 °C in r²SCAN+rVV10; 375 to 400 and 475 °C in optB88-vdW the cycles don't settle, but swing, and their mean is given. Such swings need the model's uniform layer, and may not be real. Near or below the simulated amounts of C*, DFT's layers rebuild the face or react, so their saturation is unsure, and a real face may go on reacting.", "rev-vdW-DF2": 823.0, "r²SCAN+rVV10": 773.0, "optB88-vdW": 748.0}, {"member": "N2H4", "note": "With shared crowding, 823 K. The cycles already deposit from 673 K in rev-vdW-DF2 (solid C), 398 K in r²SCAN+rVV10 (solid C), 398 K in optB88-vdW (solid C) and 723 K in RPBE (solid C), and only the favouring of that solid keeps this from counting. How much of it would form wasn't calculated. As the precursor lands, a ligand already lets go of much of its hold on the metal, so its binding includes that, and its first barriers aren't those of the whole molecule. Whether a search finds such a form is partly chance, and can make similar precursors' binding differ by over 2 eV. The precursor's carbon has no sink in the model's main runs, so any that stays shuts the face, and limits the growth by assumption. A lack of deposition by the precursor alone, or a window's upper end, is therefore no sign that it's stable. In the other limit, if its carbon can also become graphite with no barrier, which may be too easy, the precursor alone first goes on depositing at 250 °C in rev-vdW-DF2. Only bare C atoms and chains become graphite, so any other fragments can jam the face, and delay that by over 100 K. ", "rev-vdW-DF2": 723.0, "r²SCAN+rVV10": 748.0, "optB88-vdW": 723.0, "RPBE": 748.0}, {"member": "NH3", "note": "With shared crowding, none. The cycles already deposit from 698 K in rev-vdW-DF2 (solid C), 723 K in r²SCAN+rVV10 (solid C), 723 K in optB88-vdW (solid C) and 823 K in RPBE (solid C), and only the favouring of that solid keeps this from counting. How much of it would form wasn't calculated. As the precursor lands, a ligand already lets go of much of its hold on the metal, so its binding includes that, and its first barriers aren't those of the whole molecule. Whether a search finds such a form is partly chance, and can make similar precursors' binding differ by over 2 eV. The precursor's carbon has no sink in the model's main runs, so any that stays shuts the face, and limits the growth by assumption. A lack of deposition by the precursor alone, or a window's upper end, is therefore no sign that it's stable. In the other limit, if its carbon can also become graphite with no barrier, which may be too easy, the precursor alone first goes on depositing at 250 °C in rev-vdW-DF2. Only bare C atoms and chains become graphite, so any other fragments can jam the face, and delay that by over 100 K. Near or below the simulated amounts of C* and N*, DFT's layers rebuild the face or react, so their saturation is unsure, and a real face may go on reacting.", "rev-vdW-DF2": 773.0, "r²SCAN+rVV10": 773.0, "optB88-vdW": 798.0, "RPBE": 848.0}, {"member": "O2", "note": "With shared crowding, 623 K. At 300 °C rev-vdW-DF2 favours solid C after RhCp(CO)2, by 0.84 eV an atom; and RhO2 after O2, by 0.44 eV an atom. The model keeps such atoms on top, for another dose to remove, so a real film may be less pure, or that solid. As the precursor lands, a ligand already lets go of much of its hold on the metal, so its binding includes that, and its first barriers aren't those of the whole molecule. Whether a search finds such a form is partly chance, and can make similar precursors' binding differ by over 2 eV. The precursor's carbon has no sink in the model's main runs, so any that stays shuts the face, and limits the growth by assumption. A lack of deposition by the precursor alone, or a window's upper end, is therefore no sign that it's stable. In the other limit, if its carbon can also become graphite with no barrier, which may be too easy, the precursor alone first goes on depositing at 250 °C in rev-vdW-DF2. Only bare C atoms and chains become graphite, so any other fragments can jam the face, and delay that by over 100 K. RhO2 leaves as fast as its vapour pressure in the model allows at 350 to 425 °C in RPBE. That rate is an upper bound, and the pressure can be several powers of ten off, so any etching, onset or end of growth there is unsure. At 150 °C in r²SCAN+rVV10 the cycles don't settle, but swing, and their mean is given. Such swings need the model's uniform layer, and may not be real. Near or below the simulated amounts of O*, DFT's layers rebuild the face or react, so their saturation is unsure, and a real face may go on reacting.", "rev-vdW-DF2": 448.0, "r²SCAN+rVV10": 448.0, "optB88-vdW": 448.0, "RPBE": 448.0}, {"member": "O2 and then H2", "note": "Perhaps lower in rev-vdW-DF2 and r²SCAN+rVV10. At 225 °C rev-vdW-DF2 favours solid C after RhCp(CO)2, by 1.03 eV an atom; and RhO2 after O2, by 0.50 eV an atom. The model keeps such atoms on top, for another dose to remove, so a real film may be less pure, or that solid. As the precursor lands, a ligand already lets go of much of its hold on the metal, so its binding includes that, and its first barriers aren't those of the whole molecule. Whether a search finds such a form is partly chance, and can make similar precursors' binding differ by over 2 eV. The precursor's carbon has no sink in the model's main runs, so any that stays shuts the face, and limits the growth by assumption. A lack of deposition by the precursor alone, or a window's upper end, is therefore no sign that it's stable. In the other limit, if its carbon can also become graphite with no barrier, which may be too easy, the precursor alone first goes on depositing at 250 °C in rev-vdW-DF2. Only bare C atoms and chains become graphite, so any other fragments can jam the face, and delay that by over 100 K. RhO2 leaves as fast as its vapour pressure in the model allows at 350 to 425 °C in RPBE. That rate is an upper bound, and the pressure can be several powers of ten off, so any etching, onset or end of growth there is unsure. Near or below the simulated amounts of O*, DFT's layers rebuild the face or react, so their saturation is unsure, and a real face may go on reacting.", "rev-vdW-DF2": 323.0, "r²SCAN+rVV10": 323.0, "optB88-vdW": 398.0, "RPBE": 398.0}, {"member": "O3", "note": "With shared crowding, 623 K. At 300 °C rev-vdW-DF2 favours solid C after RhCp(CO)2, by 0.84 eV an atom; and RhO2 after O3, by 0.44 eV an atom. The model keeps such atoms on top, for another dose to remove, so a real film may be less pure, or that solid. As the precursor lands, a ligand already lets go of much of its hold on the metal, so its binding includes that, and its first barriers aren't those of the whole molecule. Whether a search finds such a form is partly chance, and can make similar precursors' binding differ by over 2 eV. The precursor's carbon has no sink in the model's main runs, so any that stays shuts the face, and limits the growth by assumption. A lack of deposition by the precursor alone, or a window's upper end, is therefore no sign that it's stable. In the other limit, if its carbon can also become graphite with no barrier, which may be too easy, the precursor alone first goes on depositing at 250 °C in rev-vdW-DF2. Only bare C atoms and chains become graphite, so any other fragments can jam the face, and delay that by over 100 K. RhO2 leaves as fast as its vapour pressure in the model allows at 350 to 450 °C in RPBE. That rate is an upper bound, and the pressure can be several powers of ten off, so any etching, onset or end of growth there is unsure. At 150 °C in r²SCAN+rVV10 the cycles don't settle, but swing, and their mean is given. Such swings need the model's uniform layer, and may not be real. Up to 400 °C the film is etched as RhO2 in only some functionals (400 °C in RPBE), so that may be their error. At 400 °C that gas's vapour pressure is about 1e-16 Pa in rev-vdW-DF2, 1e-21 Pa in r²SCAN+rVV10, 1e-17 Pa in optB88-vdW and 1e-4 Pa in RPBE. Near or below the simulated amounts of O*, DFT's layers rebuild the face or react, so their saturation is unsure, and a real face may go on reacting.", "rev-vdW-DF2": 448.0, "r²SCAN+rVV10": 448.0, "optB88-vdW": 448.0, "RPBE": 448.0}, {"member": "O3 and then H2", "note": "Perhaps lower in rev-vdW-DF2 and r²SCAN+rVV10. At 225 °C rev-vdW-DF2 favours solid C after RhCp(CO)2, by 1.03 eV an atom; and RhO2 after O3, by 0.50 eV an atom. The model keeps such atoms on top, for another dose to remove, so a real film may be less pure, or that solid. As the precursor lands, a ligand already lets go of much of its hold on the metal, so its binding includes that, and its first barriers aren't those of the whole molecule. Whether a search finds such a form is partly chance, and can make similar precursors' binding differ by over 2 eV. The precursor's carbon has no sink in the model's main runs, so any that stays shuts the face, and limits the growth by assumption. A lack of deposition by the precursor alone, or a window's upper end, is therefore no sign that it's stable. In the other limit, if its carbon can also become graphite with no barrier, which may be too easy, the precursor alone first goes on depositing at 250 °C in rev-vdW-DF2. Only bare C atoms and chains become graphite, so any other fragments can jam the face, and delay that by over 100 K. RhO2 leaves as fast as its vapour pressure in the model allows at 350 to 450 °C in RPBE. That rate is an upper bound, and the pressure can be several powers of ten off, so any etching, onset or end of growth there is unsure. Up to 400 °C the film is etched as RhO2 in only some functionals (400 °C in RPBE), so that may be their error. At 400 °C that gas's vapour pressure is about 1e-16 Pa in rev-vdW-DF2, 1e-21 Pa in r²SCAN+rVV10, 1e-17 Pa in optB88-vdW and 1e-4 Pa in RPBE. Near or below the simulated amounts of O*, DFT's layers rebuild the face or react, so their saturation is unsure, and a real face may go on reacting.", "rev-vdW-DF2": 323.0, "r²SCAN+rVV10": 323.0, "optB88-vdW": 398.0, "RPBE": 398.0}], "agreement": {"margin": 25.0, "all methods but RPBE": {"on_each_member's_sign": {"agree": 9, "disagree": 0}, "on_each_pair's_order": {"agree": 24, "disagree": 6, "too_close_to_tell": 6}}, "all methods": {"on_each_member's_sign": {"agree": 9, "disagree": 0}, "on_each_pair's_order": {"agree": 24, "disagree": 6, "too_close_to_tell": 6}}, "r²SCAN+rVV10 against rev-vdW-DF2": {"on_each_member's_sign": {"agree": 9, "disagree": 0}, "on_each_pair's_order": {"agree": 26, "disagree": 3, "too_close_to_tell": 7}, "mean_difference": -19.4, "mean_absolute_difference_as_percent_of_the_mean_size": 5.8, "mean_absolute_difference_in_changes_between_members_as_percent_of_their_mean_size": 25.0}, "optB88-vdW against rev-vdW-DF2": {"on_each_member's_sign": {"agree": 9, "disagree": 0}, "on_each_pair's_order": {"agree": 30, "disagree": 3, "too_close_to_tell": 3}, "mean_difference": 8.33, "mean_absolute_difference_as_percent_of_the_mean_size": 5.8, "mean_absolute_difference_in_changes_between_members_as_percent_of_their_mean_size": 23.2}, "RPBE against rev-vdW-DF2": {"on_each_member's_sign": {"agree": 8, "disagree": 0}, "on_each_pair's_order": {"agree": 24, "disagree": 2, "too_close_to_tell": 2}, "mean_difference": 34.4, "mean_absolute_difference_as_percent_of_the_mean_size": 9.6, "mean_absolute_difference_in_changes_between_members_as_percent_of_their_mean_size": 27.6}}}, {"quantity": "the width of the film's window of self-limited growth up to 400 °C, in K (25 for each temperature in it)", "methods_and_checks": ["Our own mean-field simulations of thermal ALD on one face of the film, every 25 °C from 50 to 650 °C, with rate constants from plane-wave DFT: rev-vdW-DF2's structures and vibrations, and each functional's single points. Doses are 10 Pa of the precursor for 2 s and 100 Pa of each co-reactant for 10 s. optB88-vdW is close kin to rev-vdW-DF2, and RPBE has no dispersion, which can give a molecule a false barrier to landing. The model has only the film's own surface and buries free carbon only where a quantity says so, so it can miss the decomposition that ends a real window. It assumes that by-products never return, so that an uphill cycle can run, that a dose of Si or B limits itself, and that just one layer of a compound film can react in a cycle, and mixes freely. It also assumes that H and a co-reactant's own species don't crowd the precursor's, though in DFT's layers they do. Many windows rest on that, so a note gives rev-vdW-DF2's value with shared crowding where it differs. Each cycle has its own list of steps, whose choice can change a carbon-bearing precursor's growth hundreds of times, and decide whether there is any. A full layer can jam, since a step's products need their whole size in it, which can give a false lack of growth. Growth can be very sensitive to those sizes: making one residue 7% smaller cut one cycle's a hundredfold, and giving fragments that differ only in H their own sizes, in place of one, moved some onsets by over 200 K, in several functionals alike. Growth counts as the film's where it's near its composition, the precursor doesn't go on depositing with its residues, and no one foreign solid stays favoured, with over one atom a nm² of its foreign elements on the face, through all the doses (in unlimited growth, the precursor's) of the last cycle, or of most of the last ones where they swing. One usually is after some dose, so a real film may be impure. Growth doesn't count as self-limited where a longer dose of the precursor, or of a co-reactant with Al or Zn, was found to raise the deposit steeply, to several layers. All four functionals put every checked deposition from a halide, a carbonyl or RuO4 too far uphill, by about half of its enthalpy's mean size, so a lack of growth, or etching, may be false even where they agree. This model missed our pass mark against published processes (70% of each outcome right, and temperatures within 50 K, better than guessing their median and 75% in order). So did an earlier version, whose cases guided its changes. It ran at its own doses, on flat faces, and is fitted to no case, but wasn't built blind to any. Growth counted, self-limited or not, at any temperature that the paper tried, unless one foreign solid stayed favoured. The figures are rev-vdW-DF2's. Its new cases are too few for a pass. Of 6 processes that grew the metal, it grew it in 3, but all of those are just old cases with one more dose. In 6 that grew an oxide or a nitride, it grew no metal, but nothing else either. For 7 precursors, its temperatures of decomposition were a mean 219 K from the published ones (42% of the absolute temperature; +162 K with its sign), or 120 K (23%; +40 K) if their carbon can become graphite, against 85 K for guessing their median. Many of the published ones are only upper bounds, and one is disputed. On the old cases, which are no test of the changes, it grew the metal in 19 of the 24 that did (RPBE in 4, and rev-vdW-DF2 in 2 if every adsorbate crowds every other), and wrongly in 3 of the 11 that didn't. It was off by 78 K (16%; +58 K) in 18 lowest reported temperatures of growth, against 47 K for guessing, and by 267 K (50%; +255 K) in 8 of decomposition, or 126 K (24%; +37 K) with graphite, against 86 K. Temperatures outside 50 to 650 °C count as those ends, and without graphite 9 of the 15 precursors didn't decompose below 650 °C. Most of the processes that grew the metal burn the ligands of Ru, Rh or Ir, and none confirms the model's growth from a chloride, or of a silicide or an aluminide. The model also missed our pass mark on published processes for Co, Cu, Ni, Pt, W and four nitrides, with no silicide or aluminide among them. They were listed beforehand, but the model was then changed after runs on closely related cycles, and a few weren't calculated. In rev-vdW-DF2 it grew the metal in 13 of 15 that did (7 if every adsorbate crowds every other, and 4 in RPBE), though two of those were only a Cu precursor's own decomposition. The count stayed at 13 until more of nitrogen's steps were added, which made it 14, but that came after these results had been seen, so the gain is no test. It grew the metal in just 2 of 12 more that had been set aside as poorer tests. It grew a conducting nitride in 2 of 10 that did, and only from 450 °C. Of 28 that gave an oxide, another nitride or nothing, it wrongly grew the conductor in 11 (4 with that crowding), and nothing in 14. With O₂ or O₃ as the only co-reactant, all 12 processes of Co, Cu, Ni and W really gave oxides, but it gave the metal in 7. It was off by a mean 122 K (23% of the absolute temperature; +89 K with its sign) in 11 lowest reported temperatures of growth, most of all on the nitrides, against 79 K for guessing their median. In 11 temperatures of decomposition, many only bounds and none on Cu or Ni, it was off by 264 K (51%; +264 K), or 135 K (26%; +84 K) with graphite, against 66 K. Those figures count as 650 °C the 2 that didn't grow below that, and the 7 that didn't decompose (1 with graphite)."], "members": [{"member": "CH3OH", "note": "As the precursor lands, a ligand already lets go of much of its hold on the metal, so its binding includes that, and its first barriers aren't those of the whole molecule. Whether a search finds such a form is partly chance, and can make similar precursors' binding differ by over 2 eV. The precursor's carbon has no sink in the model's main runs, so any that stays shuts the face, and limits the growth by assumption. A lack of deposition by the precursor alone, or a window's upper end, is therefore no sign that it's stable. In the other limit, if its carbon can also become graphite with no barrier, which may be too easy, the precursor alone first goes on depositing at 250 °C in rev-vdW-DF2. Only bare C atoms and chains become graphite, so any other fragments can jam the face, and delay that by over 100 K. Near or below the simulated amounts of C*, DFT's layers rebuild the face or react, so their saturation is unsure, and a real face may go on reacting.", "rev-vdW-DF2": 0.0, "r²SCAN+rVV10": 0.0, "optB88-vdW": 0.0, "RPBE": 0.0}, {"member": "H2", "note": "With shared crowding, 0 K. The precursor's own deposition leaves 50 K of rev-vdW-DF2's window if its carbon can also become graphite with no barrier. At 350 °C rev-vdW-DF2 favours solid C after RhCp(CO)2, by 1.06 eV an atom. The model keeps such atoms on top, for another dose to remove, so a real film may be less pure, or that solid. As the precursor lands, a ligand already lets go of much of its hold on the metal, so its binding includes that, and its first barriers aren't those of the whole molecule. Whether a search finds such a form is partly chance, and can make similar precursors' binding differ by over 2 eV. The precursor's carbon has no sink in the model's main runs, so any that stays shuts the face, and limits the growth by assumption. A lack of deposition by the precursor alone, or a window's upper end, is therefore no sign that it's stable. In the other limit, if its carbon can also become graphite with no barrier, which may be too easy, the precursor alone first goes on depositing at 250 °C in rev-vdW-DF2. Only bare C atoms and chains become graphite, so any other fragments can jam the face, and delay that by over 100 K. ", "rev-vdW-DF2": 150.0, "r²SCAN+rVV10": 250.0, "optB88-vdW": 50.0, "RPBE": 25.0}, {"member": "H2O", "note": "With shared crowding, 0 K. The precursor's own deposition leaves 25 K of rev-vdW-DF2's window if its carbon can also become graphite with no barrier. At 325 °C rev-vdW-DF2 favours solid C after RhCp(CO)2, by 0.81 eV an atom. The model keeps such atoms on top, for another dose to remove, so a real film may be less pure, or that solid. As the precursor lands, a ligand already lets go of much of its hold on the metal, so its binding includes that, and its first barriers aren't those of the whole molecule. Whether a search finds such a form is partly chance, and can make similar precursors' binding differ by over 2 eV. The precursor's carbon has no sink in the model's main runs, so any that stays shuts the face, and limits the growth by assumption. A lack of deposition by the precursor alone, or a window's upper end, is therefore no sign that it's stable. In the other limit, if its carbon can also become graphite with no barrier, which may be too easy, the precursor alone first goes on depositing at 250 °C in rev-vdW-DF2. Only bare C atoms and chains become graphite, so any other fragments can jam the face, and delay that by over 100 K. Near or below the simulated amounts of O*, DFT's layers rebuild the face or react, so their saturation is unsure, and a real face may go on reacting.", "rev-vdW-DF2": 200.0, "r²SCAN+rVV10": 200.0, "optB88-vdW": 200.0, "RPBE": 125.0}, {"member": "HCOOH", "note": "As the precursor lands, a ligand already lets go of much of its hold on the metal, so its binding includes that, and its first barriers aren't those of the whole molecule. Whether a search finds such a form is partly chance, and can make similar precursors' binding differ by over 2 eV. The precursor's carbon has no sink in the model's main runs, so any that stays shuts the face, and limits the growth by assumption. A lack of deposition by the precursor alone, or a window's upper end, is therefore no sign that it's stable. In the other limit, if its carbon can also become graphite with no barrier, which may be too easy, the precursor alone first goes on depositing at 250 °C in rev-vdW-DF2. Only bare C atoms and chains become graphite, so any other fragments can jam the face, and delay that by over 100 K. At 400 and 550 °C in rev-vdW-DF2; 500 °C in r²SCAN+rVV10; 375 to 400 and 475 °C in optB88-vdW the cycles don't settle, but swing, and their mean is given. Such swings need the model's uniform layer, and may not be real. Near or below the simulated amounts of C*, DFT's layers rebuild the face or react, so their saturation is unsure, and a real face may go on reacting.", "rev-vdW-DF2": 0.0, "r²SCAN+rVV10": 0.0, "optB88-vdW": 0.0, "RPBE": 0.0}, {"member": "N2H4", "note": "As the precursor lands, a ligand already lets go of much of its hold on the metal, so its binding includes that, and its first barriers aren't those of the whole molecule. Whether a search finds such a form is partly chance, and can make similar precursors' binding differ by over 2 eV. The precursor's carbon has no sink in the model's main runs, so any that stays shuts the face, and limits the growth by assumption. A lack of deposition by the precursor alone, or a window's upper end, is therefore no sign that it's stable. In the other limit, if its carbon can also become graphite with no barrier, which may be too easy, the precursor alone first goes on depositing at 250 °C in rev-vdW-DF2. Only bare C atoms and chains become graphite, so any other fragments can jam the face, and delay that by over 100 K. ", "rev-vdW-DF2": 0.0, "r²SCAN+rVV10": 0.0, "optB88-vdW": 0.0, "RPBE": 0.0}, {"member": "NH3", "note": "As the precursor lands, a ligand already lets go of much of its hold on the metal, so its binding includes that, and its first barriers aren't those of the whole molecule. Whether a search finds such a form is partly chance, and can make similar precursors' binding differ by over 2 eV. The precursor's carbon has no sink in the model's main runs, so any that stays shuts the face, and limits the growth by assumption. A lack of deposition by the precursor alone, or a window's upper end, is therefore no sign that it's stable. In the other limit, if its carbon can also become graphite with no barrier, which may be too easy, the precursor alone first goes on depositing at 250 °C in rev-vdW-DF2. Only bare C atoms and chains become graphite, so any other fragments can jam the face, and delay that by over 100 K. Near or below the simulated amounts of C* and N*, DFT's layers rebuild the face or react, so their saturation is unsure, and a real face may go on reacting.", "rev-vdW-DF2": 0.0, "r²SCAN+rVV10": 0.0, "optB88-vdW": 0.0, "RPBE": 0.0}, {"member": "O2", "note": "With shared crowding, 75 K. The precursor's own deposition leaves 75 K of rev-vdW-DF2's window if its carbon can also become graphite with no barrier. At 300 °C rev-vdW-DF2 favours solid C after RhCp(CO)2, by 0.84 eV an atom; and RhO2 after O2, by 0.44 eV an atom. The model keeps such atoms on top, for another dose to remove, so a real film may be less pure, or that solid. As the precursor lands, a ligand already lets go of much of its hold on the metal, so its binding includes that, and its first barriers aren't those of the whole molecule. Whether a search finds such a form is partly chance, and can make similar precursors' binding differ by over 2 eV. The precursor's carbon has no sink in the model's main runs, so any that stays shuts the face, and limits the growth by assumption. A lack of deposition by the precursor alone, or a window's upper end, is therefore no sign that it's stable. In the other limit, if its carbon can also become graphite with no barrier, which may be too easy, the precursor alone first goes on depositing at 250 °C in rev-vdW-DF2. Only bare C atoms and chains become graphite, so any other fragments can jam the face, and delay that by over 100 K. RhO2 leaves as fast as its vapour pressure in the model allows at 350 to 425 °C in RPBE. That rate is an upper bound, and the pressure can be several powers of ten off, so any etching, onset or end of growth there is unsure. At 150 °C in r²SCAN+rVV10 the cycles don't settle, but swing, and their mean is given. Such swings need the model's uniform layer, and may not be real. Near or below the simulated amounts of O*, DFT's layers rebuild the face or react, so their saturation is unsure, and a real face may go on reacting.", "rev-vdW-DF2": 250.0, "r²SCAN+rVV10": 250.0, "optB88-vdW": 250.0, "RPBE": 225.0}, {"member": "O2 and then H2", "note": "With shared crowding, 250 K. The precursor's own deposition leaves 200 K of rev-vdW-DF2's window if its carbon can also become graphite with no barrier. At 225 °C rev-vdW-DF2 favours solid C after RhCp(CO)2, by 1.03 eV an atom; and RhO2 after O2, by 0.50 eV an atom. The model keeps such atoms on top, for another dose to remove, so a real film may be less pure, or that solid. As the precursor lands, a ligand already lets go of much of its hold on the metal, so its binding includes that, and its first barriers aren't those of the whole molecule. Whether a search finds such a form is partly chance, and can make similar precursors' binding differ by over 2 eV. The precursor's carbon has no sink in the model's main runs, so any that stays shuts the face, and limits the growth by assumption. A lack of deposition by the precursor alone, or a window's upper end, is therefore no sign that it's stable. In the other limit, if its carbon can also become graphite with no barrier, which may be too easy, the precursor alone first goes on depositing at 250 °C in rev-vdW-DF2. Only bare C atoms and chains become graphite, so any other fragments can jam the face, and delay that by over 100 K. RhO2 leaves as fast as its vapour pressure in the model allows at 350 to 425 °C in RPBE. That rate is an upper bound, and the pressure can be several powers of ten off, so any etching, onset or end of growth there is unsure. Near or below the simulated amounts of O*, DFT's layers rebuild the face or react, so their saturation is unsure, and a real face may go on reacting.", "rev-vdW-DF2": 375.0, "r²SCAN+rVV10": 375.0, "optB88-vdW": 300.0, "RPBE": 275.0}, {"member": "O3", "note": "With shared crowding, 75 K. The precursor's own deposition leaves 75 K of rev-vdW-DF2's window if its carbon can also become graphite with no barrier. At 300 °C rev-vdW-DF2 favours solid C after RhCp(CO)2, by 0.84 eV an atom; and RhO2 after O3, by 0.44 eV an atom. The model keeps such atoms on top, for another dose to remove, so a real film may be less pure, or that solid. As the precursor lands, a ligand already lets go of much of its hold on the metal, so its binding includes that, and its first barriers aren't those of the whole molecule. Whether a search finds such a form is partly chance, and can make similar precursors' binding differ by over 2 eV. The precursor's carbon has no sink in the model's main runs, so any that stays shuts the face, and limits the growth by assumption. A lack of deposition by the precursor alone, or a window's upper end, is therefore no sign that it's stable. In the other limit, if its carbon can also become graphite with no barrier, which may be too easy, the precursor alone first goes on depositing at 250 °C in rev-vdW-DF2. Only bare C atoms and chains become graphite, so any other fragments can jam the face, and delay that by over 100 K. RhO2 leaves as fast as its vapour pressure in the model allows at 350 to 450 °C in RPBE. That rate is an upper bound, and the pressure can be several powers of ten off, so any etching, onset or end of growth there is unsure. At 150 °C in r²SCAN+rVV10 the cycles don't settle, but swing, and their mean is given. Such swings need the model's uniform layer, and may not be real. Up to 400 °C the film is etched as RhO2 in only some functionals (400 °C in RPBE), so that may be their error. At 400 °C that gas's vapour pressure is about 1e-16 Pa in rev-vdW-DF2, 1e-21 Pa in r²SCAN+rVV10, 1e-17 Pa in optB88-vdW and 1e-4 Pa in RPBE. Near or below the simulated amounts of O*, DFT's layers rebuild the face or react, so their saturation is unsure, and a real face may go on reacting.", "rev-vdW-DF2": 250.0, "r²SCAN+rVV10": 250.0, "optB88-vdW": 250.0, "RPBE": 225.0}, {"member": "O3 and then H2", "note": "With shared crowding, 250 K. The precursor's own deposition leaves 200 K of rev-vdW-DF2's window if its carbon can also become graphite with no barrier. At 225 °C rev-vdW-DF2 favours solid C after RhCp(CO)2, by 1.03 eV an atom; and RhO2 after O3, by 0.50 eV an atom. The model keeps such atoms on top, for another dose to remove, so a real film may be less pure, or that solid. As the precursor lands, a ligand already lets go of much of its hold on the metal, so its binding includes that, and its first barriers aren't those of the whole molecule. Whether a search finds such a form is partly chance, and can make similar precursors' binding differ by over 2 eV. The precursor's carbon has no sink in the model's main runs, so any that stays shuts the face, and limits the growth by assumption. A lack of deposition by the precursor alone, or a window's upper end, is therefore no sign that it's stable. In the other limit, if its carbon can also become graphite with no barrier, which may be too easy, the precursor alone first goes on depositing at 250 °C in rev-vdW-DF2. Only bare C atoms and chains become graphite, so any other fragments can jam the face, and delay that by over 100 K. RhO2 leaves as fast as its vapour pressure in the model allows at 350 to 450 °C in RPBE. That rate is an upper bound, and the pressure can be several powers of ten off, so any etching, onset or end of growth there is unsure. Up to 400 °C the film is etched as RhO2 in only some functionals (400 °C in RPBE), so that may be their error. At 400 °C that gas's vapour pressure is about 1e-16 Pa in rev-vdW-DF2, 1e-21 Pa in r²SCAN+rVV10, 1e-17 Pa in optB88-vdW and 1e-4 Pa in RPBE. Near or below the simulated amounts of O*, DFT's layers rebuild the face or react, so their saturation is unsure, and a real face may go on reacting.", "rev-vdW-DF2": 375.0, "r²SCAN+rVV10": 375.0, "optB88-vdW": 300.0, "RPBE": 275.0}], "agreement": {"margin": 25.0, "all methods but RPBE": {"on_each_member's_sign": {"agree": 6, "disagree": 0, "too_close_to_tell": 4}, "on_each_pair's_order": {"agree": 34, "disagree": 1, "too_close_to_tell": 10}}, "all methods": {"on_each_member's_sign": {"agree": 5, "disagree": 0, "too_close_to_tell": 5}, "on_each_pair's_order": {"agree": 30, "disagree": 1, "too_close_to_tell": 14}}, "r²SCAN+rVV10 against rev-vdW-DF2": {"on_each_member's_sign": {"agree": 6, "disagree": 0, "too_close_to_tell": 4}, "on_each_pair's_order": {"agree": 34, "disagree": 1, "too_close_to_tell": 10}, "mean_difference": 10.0, "mean_absolute_difference_as_percent_of_the_mean_size": 6.2, "mean_absolute_difference_in_changes_between_members_as_percent_of_their_mean_size": 11.2}, "optB88-vdW against rev-vdW-DF2": {"on_each_member's_sign": {"agree": 6, "disagree": 0, "too_close_to_tell": 4}, "on_each_pair's_order": {"agree": 37, "disagree": 0, "too_close_to_tell": 8}, "mean_difference": -25.0, "mean_absolute_difference_as_percent_of_the_mean_size": 15.6, "mean_absolute_difference_in_changes_between_members_as_percent_of_their_mean_size": 22.4}, "RPBE against rev-vdW-DF2": {"on_each_member's_sign": {"agree": 5, "disagree": 0, "too_close_to_tell": 5}, "on_each_pair's_order": {"agree": 33, "disagree": 0, "too_close_to_tell": 12}, "mean_difference": -45.0, "mean_absolute_difference_as_percent_of_the_mean_size": 28.1, "mean_absolute_difference_in_changes_between_members_as_percent_of_their_mean_size": 31.7}}}]}